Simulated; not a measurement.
{"material": "Pmc2₁ InGaN₂(100) [wurtzite (11-20)] on I-42d CuAlS₂(101)", "family": "junctions of semiconductors and insulators", "design": {"substrate": "CuAlS2", "film": "InGaN2", "fit": 1}, "method": "One abrupt interface between two stoichiometric slabs in vacuum, at 0 K, with the film strained to the substrate. Indices are on the axes of each space group's standard setting. Each crystal was relaxed beforehand in r²SCAN+rVV10 in VASP. The learned potential PET-MAD ranked its faces and endings, and with D3 chose the arrangement, and but for magnetic metals and some other magnets set the film's thinning and inner displacements and each slab's far face, which DFT holds as they are. r²SCAN+rVV10 in our DFT code (PAW, 480 eV, dipole correction) relaxed up to 6 Å on each side of the interface, and the same atoms of each slab alone, for up to three pairs of endings. The values are those of the pair with the highest work of separation less the cost of its two cuts, which is the potential's less what the bare slabs gain in DFT. Band edges are those of the unstrained bulk crystals in HSE06, plus any spin–orbit shift from r²SCAN in VASP, lined up by the atoms' potentials in each slab's middle, and followed to the interface along any field there.", "check_against_measurements": {"summary": "The valence offsets were compared with published measurements on 103 pairs, whatever face was measured, and the conduction offsets on 40, many of them derived from measured gaps. They were 0.91 and 0.93 eV off (root mean square). Half of the valence offsets were within 0.38 eV, but 19 missed by over 1 eV, and the worst by 3.9 eV. Sorted afterwards, those with a face that is said to be made neutral by a partly filled plane, or with a warning of a field, did no better than predicting no change, and those with a gap of over 6 eV were about 1.2 eV off. The work and the dipole are unchecked. About a fifth of the library was added after this comparison: most of its magnets, ordered alloys and semimetals, every crystal of over 24 atoms, and those with Pr, Nd or a noble gas.", "properties": {"valence offset": {"bar": "missed, with a mean error in a change of 0.92 eV, against a bar of 0.35 and 1.76 for predicting no change", "least_change_taken_as_resolved": "0.95 eV"}, "conduction offset": {"bar": "missed, with a mean error in a change of 0.70 eV, against a bar of 0.35 and 1.42 for predicting no change", "least_change_taken_as_resolved": "0.95 eV"}}}, "known_limit": "Our DFT code often warns that a k-mesh, which is shifted off Γ, lacks the crystal's symmetry. For 107 bulk crystals with that warning, the HSE06 gaps were within 0.1 eV of VASP's. Its effect on the slabs is untested.", "warnings": ["Under this face, InGaN₂'s ordered cell has planes with unlike shares of In and Ga, where a random alloy's are alike. So its bare levels and the values belong to this ordering and ending, and needn't be the alloy's.", "InGaN₂ is a small ordered cell, which stands for a crystal whose mixed atoms are usually disordered. Its gap and band edges may differ from a random one's by a few tenths of an eV.", "Nothing tests how far the two crystals would react in time, or whether this interface could be grown. Other faces, endings or oxygen contents can give very different values."], "caution": "Some of these results are doubtful; see the notes after them.", "substrate": {"formula": "CuAlS2", "space_group": "I-42d", "lattice_lengths_A": [5.277, 5.277, 10.446], "face": "(101)", "cells_in_the_ending": 1, "outer_planes_before_relaxing": "S, Al at 0.6 Å, S at 1.1 Å, Al at 1.7 Å", "on_the_relaxed_bare_face": "each element's outermost atom lies at a depth of 0.0 Å for S, 1.2 Å for Al and 2.8 Å for Cu", "hse06_gap_eV": 3.14, "r2scan_rvv10_gap_without_spin_orbit_coupling_eV": 2.24, "spin_orbit_coupling_included": true, "bare_ionisation_energy_eV": 6.51, "bare_electron_affinity_eV": 3.37}, "film": {"formula": "InGaN2", "space_group": "Pmc2_1", "lattice_lengths_A": [3.341, 5.848, 5.45], "face": "(100)", "cells_in_the_ending": 1, "outer_planes_before_relaxing": "In₂N₂, Ga₂N₂ at 1.7 Å", "on_the_relaxed_bare_face": "each element's outermost atom lies at a depth of 0.0 Å for N, 0.1 Å for In and 1.6 Å for Ga", "note": "The lattice lengths are the unstrained crystal's, and the bare levels the strained film's.", "hse06_gap_eV": 1.59, "r2scan_rvv10_gap_without_spin_orbit_coupling_eV": 0.82, "spin_orbit_coupling_included": true, "bare_ionisation_energy_eV": 5.4, "bare_electron_affinity_eV": 3.8}, "fit": "2 cells of InGaN₂(100) on 2 of CuAlS₂(101), with [001] along [010], in 61.8 Å² and 176 atoms; the film is strained by +0.1% and −3.2% in the plane and +1.2% along its normal", "values": {"valence_offset_eV": 0.21, "conduction_offset_eV": -1.33, "work_of_separation_J_per_m2": 1.39, "shortest_distance_across_A": 1.84, "interface_dipole_eV": -0.91, "alignment": "straddling (type I), with the lower conduction edge in InGaN₂ and the higher valence edge in InGaN₂"}, "standard_errors": {}, "definitions": {"valence_offset_eV": "The film's valence edge less the substrate's.", "conduction_offset_eV": "The film's conduction edge less the substrate's.", "work_of_separation_J_per_m2": "The energy to part the interface into two relaxed slabs, with the film still strained.", "shortest_distance_across_A": "The shortest distance between an atom of the substrate and one of the film.", "interface_dipole_eV": "How far joining raises the film's levels against the substrate's, from where a common vacuum level puts them."}, "search": ["the learned potential PET-MAD, with D3's dispersion, relaxed 64 placings of 4 pairs of endings, and has a work of separation of 1.32 J/m² for this one", "CuAlS₂ ends, before relaxing and in one cell of its face, in S, Al at 0.6 Å, S at 1.1 Å, Al at 1.7 Å", "InGaN₂ ends, before relaxing and in one cell of its face, in In₂N₂, Ga₂N₂ at 1.7 Å", "InGaN₂'s indices are on its ordered cell's axes, and its (100) is the (11-20) face of its parent wurtzite"], "other_endings": ["in the same DFT with InGaN₂ ending in Ga₂N₂, In₂N₂ at 1.7 Å, which ranks 0.23 J/m² behind: valence offset −0.80 eV, conduction offset −2.34 eV, dipole −0.58 eV and work of separation 1.16 J/m², with a bare ionisation energy of 6.73 eV for InGaN₂ and N–Al nearest across (its joined cell's furthest atom, of S, moved 0.70 Å; less sure, for charge in r²SCAN's own bands)", "in the same DFT with CuAlS₂ ending in Cu, S at 0.6 Å, Cu at 1.2 Å, S at 1.8 Å and InGaN₂ ending in Ga₂N₂, In₂N₂ at 1.7 Å, which ranks 0.34 J/m² behind: valence offset −0.76 eV, conduction offset −2.30 eV, dipole −0.28 eV and work of separation 1.06 J/m², with a bare ionisation energy of 6.24 eV for CuAlS₂, a bare ionisation energy of 6.73 eV for InGaN₂ and N–Cu nearest across (its joined cell's furthest atom, of Cu, moved 1.02 Å; less sure, for charge in r²SCAN's own bands)"], "bonding": "shortest distance across 1.84 Å (N–Al, the film's atom first); contacts within 1.17 times their covalent radii and 0.7 Å of both atoms' shortest: N–Al 3.2 per nm² at 1.84–1.86 Å, In–S 6.5 per nm² at 2.61–2.81 Å", "structure": {"cell_A": [[5.277, 0.0, 0.0], [0.0, 11.704, 0.0], [0.0, 0.0, 56.0]], "symbols": "Cu S Cu S Al S Al S Cu S Cu S Al S Al S Cu S Cu S Al S Al S Cu S Cu S Al S Al S Cu S Cu S Al S Al S Cu S Cu S Al S Al S Cu S Cu S Al S Al S Cu S Cu S Al S Al S Ga Ga N N In In N N Ga Ga N N In In N N Ga Ga N N In In N N Ga Ga N N In In N N Ga Ga N N In In N N Ga Ga N N In In N N Ga Ga N N In In N N Ga Ga N N In In N N Ga Ga N N In In N N Ga Ga N N In In N N Ga Ga N N In In N N Ga Ga N N In In N N Ga Ga N N In In N N Ga Ga N N In In N N", "substrate_atoms": 64, "positions_from_the_learned_potential_A": [[5.18, 2.68, 7.88], [3.62, 3.98, 7.27], [4.95, 5.25, 8.51], [1.43, 1.53, 8.81], [2.72, 3.39, 9.21], [1.39, 5.11, 9.92], [5.27, 1.06, 10.51], [3.95, 2.8, 11.06], [5.28, 4.57, 11.67], [1.28, 0.47, 12.26], [2.64, 2.23, 12.85], [1.32, 4.01, 13.47], [2.64, 5.75, 14.03], [3.99, 1.66, 14.62], [5.28, 3.42, 15.21], [3.96, 5.17, 15.76], [2.64, 1.09, 16.38], [1.28, 2.85, 16.97], [2.64, 4.61, 17.56], [3.96, 0.54, 18.18], [5.28, 2.28, 18.74], [3.99, 4.04, 19.33], [0.0, 5.82, 19.89], [1.32, 1.71, 20.51], [2.74, 3.4, 21.13], [1.39, 5.22, 21.54], [5.22, 1.15, 22.23], [4.04, 2.9, 23.21], [0.0, 4.8, 23.24], [1.1, 0.44, 24.14], [0.3, 2.48, 24.93], [1.45, 4.4, 24.92], [2.54, 8.54, 7.88], [0.99, 9.83, 7.27], [2.31, 11.11, 8.51], [4.07, 7.38, 8.81], [0.09, 9.24, 9.21], [4.03, 10.96, 9.92], [2.63, 6.91, 10.51], [1.31, 8.65, 11.06], [2.64, 10.42, 11.67], [3.92, 6.33, 12.26], [5.28, 8.09, 12.85], [3.96, 9.86, 13.47], [5.28, 11.61, 14.03], [1.35, 7.52, 14.62], [2.64, 9.28, 15.21], [1.32, 11.02, 15.76], [5.28, 6.94, 16.38], [3.92, 8.71, 16.97], [5.28, 10.47, 17.56], [1.32, 6.39, 18.18], [2.64, 8.13, 18.74], [1.35, 9.89, 19.33], [2.62, 11.67, 19.91], [3.98, 7.58, 20.45], [5.25, 9.37, 21.11], [3.86, 11.11, 21.69], [2.59, 7.05, 22.19], [1.26, 8.76, 22.89], [2.52, 10.54, 23.42], [4.03, 6.49, 23.87], [0.02, 8.15, 24.71], [3.76, 9.7, 25.08], [5.13, 3.14, 48.39], [2.49, 4.57, 48.39], [3.34, 2.97, 48.73], [0.7, 4.74, 48.73], [2.61, 1.91, 47.04], [5.25, 5.81, 47.05], [0.46, 2.03, 46.94], [3.1, 5.69, 46.94], [5.2, 2.93, 45.25], [2.57, 4.78, 45.25], [3.28, 2.99, 45.3], [0.64, 4.72, 45.31], [2.59, 1.94, 43.6], [5.23, 5.77, 43.6], [0.44, 2.01, 43.6], [3.08, 5.7, 43.6], [5.21, 2.91, 41.91], [2.57, 4.8, 41.91], [3.29, 3.01, 41.91], [0.65, 4.7, 41.91], [2.59, 1.94, 40.21], [5.23, 5.77, 40.22], [0.44, 2.01, 40.22], [3.08, 5.7, 40.21], [5.21, 2.91, 38.52], [2.57, 4.8, 38.52], [3.29, 3.01, 38.52], [0.65, 4.7, 38.52], [2.59, 1.94, 36.83], [5.23, 5.77, 36.83], [0.44, 2.01, 36.83], [3.08, 5.7, 36.83], [5.21, 2.91, 35.14], [2.57, 4.8, 35.14], [3.29, 3.01, 35.14], [0.65, 4.7, 35.14], [2.59, 1.94, 33.45], [5.23, 5.77, 33.45], [0.44, 2.01, 33.45], [3.08, 5.7, 33.45], [5.21, 2.91, 31.76], [2.57, 4.8, 31.76], [3.29, 3.01, 31.76], [0.65, 4.7, 31.76], [2.59, 1.94, 30.09], [5.23, 5.79, 30.07], [0.43, 1.99, 30.06], [3.09, 5.75, 30.17], [5.19, 2.95, 28.43], [2.61, 4.91, 28.48], [3.29, 3.12, 28.44], [0.7, 4.69, 28.4], [2.49, 1.98, 26.89], [5.26, 5.69, 26.67], [0.32, 2.03, 26.71], [3.24, 5.86, 26.99], [5.13, 8.99, 48.39], [2.49, 10.42, 48.39], [3.34, 8.82, 48.73], [0.7, 10.59, 48.73], [2.61, 7.76, 47.04], [5.25, 11.66, 47.05], [0.46, 7.88, 46.94], [3.1, 11.54, 46.94], [5.2, 8.78, 45.25], [2.57, 10.63, 45.25], [3.28, 8.84, 45.3], [0.64, 10.57, 45.31], [2.59, 7.79, 43.6], [5.23, 11.62, 43.6], [0.44, 7.86, 43.6], [3.08, 11.55, 43.6], [5.21, 8.76, 41.91], [2.57, 10.65, 41.91], [3.29, 8.86, 41.91], [0.65, 10.55, 41.91], [2.59, 7.79, 40.21], [5.23, 11.62, 40.22], [0.44, 7.86, 40.22], [3.08, 11.55, 40.21], [5.21, 8.76, 38.52], [2.57, 10.65, 38.52], [3.29, 8.86, 38.52], [0.65, 10.55, 38.52], [2.59, 7.79, 36.83], [5.23, 11.62, 36.83], [0.44, 7.86, 36.83], [3.08, 11.55, 36.83], [5.21, 8.76, 35.14], [2.57, 10.65, 35.14], [3.29, 8.86, 35.14], [0.65, 10.55, 35.14], [2.59, 7.79, 33.45], [5.23, 11.62, 33.45], [0.44, 7.86, 33.45], [3.08, 11.55, 33.45], [5.21, 8.76, 31.76], [2.57, 10.65, 31.76], [3.29, 8.86, 31.76], [0.65, 10.55, 31.76], [2.61, 7.83, 30.04], [5.22, 11.58, 30.03], [0.45, 7.89, 30.01], [3.07, 11.55, 30.12], [5.23, 8.75, 28.31], [2.58, 10.71, 28.4], [3.32, 8.92, 28.34], [0.66, 10.53, 28.28], [2.66, 7.8, 26.66], [5.14, 11.57, 26.6], [0.53, 7.84, 26.48], [3.1, 0.06, 26.94]], "relaxed_positions_A": [[5.18, 2.68, 7.88], [3.62, 3.98, 7.27], [4.95, 5.25, 8.51], [1.43, 1.53, 8.81], [2.72, 3.39, 9.21], [1.39, 5.11, 9.92], [5.27, 1.06, 10.51], [3.95, 2.8, 11.06], [5.28, 4.57, 11.67], [1.28, 0.47, 12.26], [2.64, 2.23, 12.85], [1.32, 4.01, 13.47], [2.64, 5.75, 14.03], [3.99, 1.66, 14.62], [5.28, 3.42, 15.21], [3.96, 5.17, 15.76], [2.64, 1.09, 16.38], [1.28, 2.85, 16.97], [2.64, 4.61, 17.56], [3.96, 0.54, 18.18], [5.28, 2.28, 18.74], [3.99, 4.04, 19.33], [-0.0, 5.82, 19.89], [1.31, 1.69, 20.51], [2.71, 3.41, 21.11], [1.37, 5.22, 21.55], [5.23, 1.15, 22.27], [4.03, 2.89, 23.23], [-0.01, 4.79, 23.26], [1.11, 0.42, 24.16], [0.3, 2.48, 24.94], [1.44, 4.4, 24.93], [2.54, 8.54, 7.88], [0.99, 9.83, 7.27], [2.31, 11.11, 8.51], [4.07, 7.38, 8.81], [0.09, 9.24, 9.21], [4.03, 10.96, 9.92], [2.63, 6.91, 10.51], [1.31, 8.65, 11.06], [2.64, 10.42, 11.67], [3.92, 6.33, 12.26], [5.28, 8.09, 12.85], [3.96, 9.86, 13.47], [5.28, 11.61, 14.03], [1.35, 7.52, 14.62], [2.64, 9.28, 15.21], [1.32, 11.02, 15.76], [5.28, 6.94, 16.38], [3.92, 8.71, 16.97], [5.28, 10.47, 17.56], [1.32, 6.39, 18.18], [2.64, 8.13, 18.74], [1.35, 9.89, 19.33], [2.62, 11.66, 19.91], [3.97, 7.57, 20.45], [5.25, 9.37, 21.1], [3.86, 11.11, 21.7], [2.6, 7.05, 22.2], [1.26, 8.75, 22.89], [2.52, 10.52, 23.41], [4.02, 6.49, 23.89], [0.03, 8.15, 24.73], [3.76, 9.7, 25.08], [5.13, 3.13, 48.4], [2.49, 4.56, 48.4], [3.33, 2.96, 48.74], [0.7, 4.74, 48.74], [2.61, 1.9, 47.05], [5.25, 5.8, 47.06], [0.46, 2.02, 46.95], [3.1, 5.68, 46.95], [5.2, 2.92, 45.26], [2.56, 4.77, 45.26], [3.28, 2.98, 45.31], [0.64, 4.71, 45.32], [2.59, 1.93, 43.61], [5.22, 5.76, 43.61], [0.44, 2.01, 43.61], [3.07, 5.69, 43.61], [5.2, 2.9, 41.92], [2.56, 4.79, 41.92], [3.28, 3.01, 41.91], [0.65, 4.69, 41.92], [2.59, 1.93, 40.22], [5.22, 5.76, 40.23], [0.44, 2.01, 40.22], [3.07, 5.69, 40.22], [5.2, 2.9, 38.53], [2.56, 4.79, 38.53], [3.28, 3.01, 38.53], [0.65, 4.69, 38.53], [2.59, 1.93, 36.84], [5.22, 5.76, 36.84], [0.44, 2.01, 36.84], [3.07, 5.69, 36.84], [5.2, 2.9, 35.15], [2.56, 4.79, 35.15], [3.28, 3.01, 35.15], [0.65, 4.69, 35.15], [2.59, 1.93, 33.46], [5.22, 5.76, 33.46], [0.44, 2.01, 33.46], [3.07, 5.69, 33.46], [5.2, 2.9, 31.77], [2.56, 4.79, 31.77], [3.28, 3.01, 31.77], [0.65, 4.69, 31.77], [2.59, 1.94, 30.09], [5.23, 5.79, 30.08], [0.43, 1.98, 30.07], [3.09, 5.75, 30.19], [5.19, 2.95, 28.44], [2.61, 4.91, 28.49], [3.29, 3.12, 28.44], [0.7, 4.69, 28.41], [2.5, 2.0, 26.88], [5.28, 5.69, 26.68], [0.33, 2.03, 26.72], [3.25, 5.88, 27.03], [5.13, 8.98, 48.4], [2.49, 10.42, 48.4], [3.33, 8.81, 48.74], [0.7, 10.59, 48.74], [2.61, 7.75, 47.05], [5.25, 11.65, 47.06], [0.46, 7.87, 46.95], [3.1, 11.53, 46.95], [5.2, 8.78, 45.26], [2.56, 10.63, 45.26], [3.28, 8.84, 45.31], [0.64, 10.57, 45.32], [2.59, 7.79, 43.61], [5.22, 11.61, 43.61], [0.44, 7.86, 43.61], [3.07, 11.54, 43.61], [5.2, 8.75, 41.92], [2.56, 10.65, 41.92], [3.28, 8.86, 41.91], [0.65, 10.54, 41.92], [2.59, 7.79, 40.22], [5.22, 11.61, 40.23], [0.44, 7.86, 40.22], [3.07, 11.54, 40.22], [5.2, 8.75, 38.53], [2.56, 10.65, 38.53], [3.28, 8.86, 38.53], [0.65, 10.54, 38.53], [2.59, 7.79, 36.84], [5.22, 11.61, 36.84], [0.44, 7.86, 36.84], [3.07, 11.54, 36.84], [5.2, 8.75, 35.15], [2.56, 10.65, 35.15], [3.28, 8.86, 35.15], [0.65, 10.54, 35.15], [2.59, 7.79, 33.46], [5.22, 11.61, 33.46], [0.44, 7.86, 33.46], [3.07, 11.54, 33.46], [5.2, 8.75, 31.77], [2.56, 10.65, 31.77], [3.28, 8.86, 31.77], [0.65, 10.54, 31.77], [2.62, 7.83, 30.04], [5.22, 11.57, 30.03], [0.45, 7.89, 30.02], [3.07, 11.55, 30.14], [5.23, 8.75, 28.31], [2.59, 10.71, 28.41], [3.32, 8.93, 28.35], [0.67, 10.53, 28.28], [2.67, 7.82, 26.65], [5.15, 11.57, 26.62], [0.54, 7.83, 26.49], [3.1, 0.08, 26.96]], "largest_force_eV_per_A": 0.031}, "notes_on_the_results": {"warnings": ["The joined cell has rearranged, moving an atom of Al in CuAlS₂ by 2.4 Å, and another search could end elsewhere."]}, "run_times": ["structure search with the learned potential PET-MAD and D3 (176 atoms): 461 s on 16 vCPUs (AMD EPYC).", "r²SCAN+rVV10 potentials and edges of a bulk crystal in our DFT code, 2 runs (8 atoms): 4 to 6 s each on 16 vCPUs (AMD EPYC).", "HSE06 band edges of a bulk crystal in our DFT code, 2 runs (8 atoms): 15 to 22 s each on 16 vCPUs (AMD EPYC).", "r²SCAN+rVV10 relaxation of a slab in our DFT code, 7 runs (64 to 176 atoms): 71 to 1,277 s each on 16 vCPUs (AMD EPYC, Intel Xeon).", "r²SCAN+rVV10 single point of a slab in our DFT code, 7 runs (64 to 176 atoms): 19 to 190 s each on 16 vCPUs (AMD EPYC)."]}